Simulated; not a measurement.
{"property": "segregation of a dopant, solute or vacancy to a planar fault", "host": "Ru", "host_structure": "hcp", "fault": "top of the slip by 1/3[1 -1 0 0] on (0 0 0 1)", "guest": "Zr on a site of Ru", "series": ["Guests on sites of Ru at the top of the slip by 1/3[1 -1 0 0] on (0 0 0 1) in hcp Ru"], "definition": "A segregation energy is that of the cell with the guest at a site, less that with it at the reference, 9.7 Å from the fault's middle. A negative one means that the fault binds the guest. The crystal has slipped by 0.56 of the vector, where its energy is highest, so a negative one lowers the barrier to slip.", "method": "r²SCAN, with plane waves and PAW, in a fixed periodic cell of 120 sites, in which the faults lie 21 Å apart and the guest 9.4 Å from its images. The learned potential PET-MAD, which knows no charge, relaxed 15 starts, with the guest or its neighbours pushed off each site. r²SCAN relaxed every atom, from each ideal site, keeping each start's symmetry, with each atomic plane's centre held sideways. The plane waves faded out smoothly about a cutoff of 450 eV, with Gaussian smearing of 0.2 eV, and energies are taken to zero width. It was relaxed on 4×4×1 k-points, and its energy is on 7×7×2. The DFT code's search for lower electronic states ran on each final structure, on the coarser mesh, and included magnetic ones. PBEsol and RPBE repeated the main sites as single points on r²SCAN's structures, at 360 and 360 eV. The structures were scaled by 0.996 for PBEsol and 1.011 for RPBE, which brings the pure host to that functional's own volume. There is no spin–orbit coupling, and no vibration or temperature. Neighbours are listed out to 3.22 Å, or to 1.22 times the nearest one's distance if that is more.", "known_errors": "These segregation energies haven't been checked against measurements. Wider or longer cells, or denser k-meshes, moved the energies of ten substitutional solutes in nonmagnetic elemental metals by 0.005 eV (5%) on average, and at most by 0.02. Larger cells weren't tried in compounds. A search with three times the starts and no symmetry changed one of 13 cases drawn at random, none of them an interstitial, by over 0.01 eV. That was Ni in TiN, by 0.06, which can leave its site in several directions. A metal's expansion is an estimate, corrected by the finer mesh's stress and a guessed stiffness, and can differ by 0.05 Å from its relaxed structure's.", "doubts": ["Some of these results are doubtful; see the notes after them."], "segregation_energy_on_the_site_nearest_the_fault's_middle_eV": {"r2SCAN": -0.712, "PBEsol": -0.705, "RPBE": -0.649}, "agreement": "The methods agree on the sign. They span 0.063, or 9% of their mean size.", "sites": [{"height_ang": -1.15, "segregation_energy_eV": {"r2SCAN": -0.712, "PBEsol": -0.705, "RPBE": -0.649}, "r2SCAN": {"without_the_guest": {"neighbours_ang": "3 Ru at 2.618, 2 Ru at 2.673, 6 Ru at 2.704, 1 Ru at 3.219", "bader_charge_e": -0.02}, "neighbours_ang": "2 Ru at 2.687, 2 Ru at 2.756, 2 Ru at 2.769, 3 Ru at 2.785, 2 Ru at 2.789, 1 Ru at 3.136, 1 Ru at 3.224", "move_off_the_site_ang": 0.13, "bader_charge_e": 1.58, "segregation_on_the_coarser_mesh_eV": -0.692}}, {"height_ang": -3.25, "segregation_energy_eV": {"r2SCAN": -0.065, "PBEsol": -0.045, "RPBE": -0.052}, "r2SCAN": {"without_the_guest": {"neighbours_ang": "3 Ru at 2.618, 3 Ru at 2.633, 6 Ru at 2.704", "bader_charge_e": 0.02}, "neighbours_ang": "2 Ru at 2.693, 1 Ru at 2.725, 2 Ru at 2.738, 4 Ru at 2.751, 3 Ru at 2.764", "move_off_the_site_ang": 0.09, "bader_charge_e": 1.58, "segregation_on_the_coarser_mesh_eV": -0.05}}, {"height_ang": -5.37, "segregation_energy_eV": {"r2SCAN": 0.033}, "r2SCAN": {"without_the_guest": {"neighbours_ang": "3 Ru at 2.633, 3 Ru at 2.654, 6 Ru at 2.704", "bader_charge_e": 0.0}, "neighbours_ang": "1 Ru at 2.698, 3 Ru at 2.712, 2 Ru at 2.717, 6 Ru at 2.757", "move_off_the_site_ang": 0.01, "bader_charge_e": 1.57, "segregation_on_the_coarser_mesh_eV": 0.037}}, {"height_ang": -7.52, "segregation_energy_eV": {"r2SCAN": -0.039}, "r2SCAN": {"without_the_guest": {"neighbours_ang": "3 Ru at 2.643, 3 Ru at 2.654, 6 Ru at 2.704", "bader_charge_e": -0.01}, "neighbours_ang": "3 Ru at 2.714, 3 Ru at 2.724, 6 Ru at 2.756", "move_off_the_site_ang": 0.0, "bader_charge_e": 1.57, "segregation_on_the_coarser_mesh_eV": -0.063}}, {"height_ang": 9.65, "role": "the reference", "stands_at_eV": 0.0, "r2SCAN": {"without_the_guest": {"neighbours_ang": "3 Ru at 2.636, 3 Ru at 2.643, 6 Ru at 2.704", "bader_charge_e": 0.0}, "neighbours_ang": "6 Ru at 2.712, 6 Ru at 2.753", "move_off_the_site_ang": 0.01, "bader_charge_e": 1.57}}], "change_in_the_fault's_energy_for_each_percent_of_those_sites_mJ_per_m2": {"about": "It's an estimate for dilute guests spread at random, with no segregation. One part sums the energies on the 6 atomic planes of Ru nearest the fault, and is uncertain by about 5.9, from the reference alone. The other is from the fault's own stress, as each per cent changes the lattice by +0.166%, taken as alike along all axes.", "r2SCAN": -36.1, "its_parts": {"from_the_sites": -37.7, "from_the_lattice": 1.5}}, "relaxation_volume_at_the_reference_from_the_cell's_pressure_r2SCAN_ang3": 6.7, "clean_fault_r2SCAN": {"energy_mJ_per_m2": 1026, "expansion_along_the_normal_ang": 0.11, "volume_for_each_site_ang3": 13.57}, "perfect_crystal_r2SCAN": {"space_group": "P6_3/mmc (194)", "unstrained_cell_to_which_the_indices_refer": {"a_ang": 2.704, "b_ang": 2.704, "c_ang": 4.263, "alpha": 90.0, "beta": 90.0, "gamma": 120.0}, "bulk_modulus_at_fixed_shape_and_sites_GPa": 338}, "structures_r2SCAN": {"about": "The atoms are those nearest the guest, in Å from it, with z along the fault's normal.", "cell_ang": [[8.113, -4.684, 0.0], [0.0, 9.368, 0.0], [0.0, 0.874, 21.427]], "at_a_height_of_-1.15_ang": ["Zr 0.000 0.000 0.000", "Ru -1.435 0.098 2.269", "Ru 1.435 0.098 2.269", "Ru -1.363 -0.787 -2.262", "Ru 1.363 -0.787 -2.262", "Ru -1.374 -2.400 -0.118", "Ru 1.374 -2.400 -0.118", "Ru 2.780 0.001 -0.133", "Ru -2.780 0.001 -0.133", "Ru 0.000 1.595 -2.287", "Ru 1.399 2.411 -0.121", "Ru -1.399 2.411 -0.121", "Ru 0.000 -2.241 2.194", "Ru 0.000 2.404 2.148", "Ru 2.685 1.557 -2.221", "Ru -2.685 1.557 -2.221", "Ru 0.000 -3.108 -2.238", "Ru -2.700 -2.237 2.182", "Ru 2.700 -2.237 2.182", "Ru 2.714 2.432 2.183", "Ru -2.714 2.432 2.183", "Ru 0.000 0.004 -4.345", "Ru 0.000 0.881 4.292", "Ru 4.042 0.104 2.192", "Ru -4.042 0.104 2.192", "Ru -4.056 -2.339 -0.137", "Ru 4.056 -2.339 -0.137", "Ru 0.000 -4.685 -0.163", "Ru 4.054 -0.782 -2.250", "Ru -4.054 -0.782 -2.250"], "at_the_reference": ["Zr 0.000 0.000 0.000", "Ru 1.385 0.800 -2.190", "Ru 1.383 0.798 2.193", "Ru 0.000 -1.597 2.192", "Ru -1.385 0.800 -2.190", "Ru -1.383 0.798 2.193", "Ru 0.000 -1.601 -2.190", "Ru 1.369 2.388 0.007", "Ru -1.383 -2.381 0.008", "Ru 1.383 -2.381 0.008", "Ru -1.369 2.388 0.007", "Ru 2.754 -0.007 0.007", "Ru -2.754 -0.007 0.007", "Ru -2.695 -1.556 -2.124", "Ru 2.695 -1.556 -2.124", "Ru 0.000 3.114 -2.124", "Ru -2.695 -1.556 2.131", "Ru 2.695 -1.556 2.131", "Ru 0.000 3.114 2.130", "Ru 0.000 -0.001 4.258", "Ru 0.000 -0.001 -4.264", "Ru -2.709 3.123 -2.137", "Ru -1.350 -3.907 -2.139", "Ru 1.350 -3.907 -2.139", "Ru 2.709 3.123 2.143", "Ru 1.350 -3.908 2.145", "Ru -2.709 3.123 2.143", "Ru 0.000 -4.681 0.011", "Ru 4.055 2.341 0.009", "Ru -4.055 2.341 0.009"]}, "notes_on_the_results": {"doubts": ["The two farthest sites differ by 0.039 eV, or 5% of the largest energy near the fault, so the reference is that uncertain."]}, "run_times": ["r²SCAN relaxation of the perfect crystal, in the DFT code (2 atoms): 19 s on 8 vCPUs (AMD EPYC).", "r²SCAN single points of the perfect crystal, in the DFT code (10 atoms): 38 s on 8 vCPUs (AMD EPYC).", "r²SCAN relaxations and single points along a slip, in the DFT code, 2 runs (10 atoms): 110 to 1,107 s each on 16 vCPUs (AMD EPYC).", "a search of a guest's sites and forms on the learned potential PET-MAD (120 atoms): 64 s on 16 vCPUs (AMD EPYC).", "r²SCAN runs of the wide cell without a guest, in the DFT code, 2 runs (120 atoms): 205 to 1,197 s each on 16 vCPUs (AMD EPYC).", "r²SCAN relaxation and single point of a guest at one site, in the DFT code, 5 runs (120 atoms): 2,301 to 2,600 s each on 16 vCPUs (AMD EPYC).", "PBEsol search for the perfect crystal's volume, in the DFT code (2 atoms): 7 s on 8 vCPUs (AMD EPYC).", "PBEsol single points on r²SCAN's structures, in the DFT code, 3 runs (120 atoms): 869 to 966 s each on 16 vCPUs (AMD EPYC).", "RPBE search for the perfect crystal's volume, in the DFT code (2 atoms): 9 s on 8 vCPUs (AMD EPYC).", "RPBE single points on r²SCAN's structures, in the DFT code, 3 runs (120 atoms): 768 to 959 s each on 16 vCPUs (AMD EPYC)."]}